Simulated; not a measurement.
{"formula": "FrAgCl2", "space_group": "Cmcm", "property": "effective masses", "method": {"name": "r²SCAN+rVV10 without spin–orbit coupling or phonons, as the bare bands' conductivity masses, averaged over each edge's carriers at 300 K", "program": "The DFT code and BoltzTraP2 26.3.1", "known_error": "In our tests against HSE06 with spin–orbit coupling, r²SCAN's mean masses were 8% off for the electrons of 12 semiconductors and 13% off for the holes of nine, which were mostly too light."}, "notes": ["A carrier's mass is the harmonic mean over directions.", "The distance to the next band is the least at one k-point, among the states within 0.1 eV of the edge.", "Spin–orbit coupling on its heavy atoms can change the masses markedly.", "Spin–orbit coupling splits a degenerate valence top, and can make the holes' density-of-states mass lighter.", "Values are capped at 50 mₑ. A heavier mass is only rough, and the interpolation's noise can make it far too light.", "Coordinates of k are in the reciprocal axes of the conventional cell.", "The remaining notes are on the crystal's structure and ground state.", "Nearly all the compounds of Fr from which the hull is built are copies of like elements' compounds, so a missing competing phase is likelier than usual.", "r²SCAN+rVV10 puts Cu's and Ag's filled d levels too high, so such a compound's gap is typically 1 to 2 eV too narrow, and can close."], "structure": {"cell": {"a": 4.508, "b": 19.04, "c": 5.575}, "sites": [["Fr", "4c", 0, 0.0878, 0.25], ["Ag", "4c", 0, 0.3007, 0.25], ["Cl", "4c", 0, 0.4327, 0.25], ["Cl", "4c", 0, 0.7315, 0.25]], "relaxed_in": "r²SCAN+rVV10", "starting_structure": "a guess, made by putting other elements into another crystal's structure, with its cell estimated from like compounds, by learned potentials and a fit to DFT's volumes"}, "values": {"electron_mass_mₑ": 0.35, "electron_masses_by_direction_mₑ": {"along a": 0.33, "along b": 0.34, "along c": 0.38}, "electron_density_of_states_mass_mₑ": 0.34, "effective_density_of_conduction_states_at_300_K_per_cm3": 5.1e+18, "conduction_bottom_at": "Γ", "distance_to_the_next_conduction_band_eV": 1.19, "hole_mass_mₑ": 1.5, "hole_masses_by_direction_mₑ": {"along c": 0.6, "along a": 3.2, "along b": "over 50"}, "hole_density_of_states_mass_mₑ": 5.8, "effective_density_of_valence_states_at_300_K_per_cm3": 3.5e+20, "valence_top_at": "zone-boundary point k = (0.5, 0.5, 0.5)", "distance_to_the_next_valence_band_eV": 0.0}, "ground_state": {"method": "r²SCAN+rVV10", "program": "dft", "energy_above_hull_meV_per_atom": 0, "magnetic_order": "none"}, "notes_on_the_results": {"notes": ["Holes, whose edge lies at the zone-boundary point k = (0.5, 0.5, 0.5): 0.60 mₑ along c, 3.16 along a and 58 along b, with a harmonic mean of 1.49. Their density-of-states mass, with all bands and valleys, is 5.77 mₑ. Two bands meet at the edge, to within 5 meV."]}, "run_times": {"this_property": ["r²SCAN+rVV10 single point with band energies, 2 runs (8 atoms, 40 k-points): 28 s (bands at 1 k-point) and 34 s (bands at 50 k-points) on 4 vCPUs (Intel Xeon).", "r²SCAN+rVV10 single point with band energies, 5 runs (8 atoms, 40 k-points): from 10 s (bands at 252 k-points) to 20 s (bands at 210 k-points) on 16 vCPUs, summing to 65 s.", "BoltzTraP2, band interpolation and Boltzmann transport (8 atoms, 5 bands, 726 irreducible k-points): 24 s on 4 vCPUs (Intel Xeon).", "Together these used 23 vCPU-minutes."]}}